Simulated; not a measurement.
{"series": "Adsorption of aromatic rings on bare C54-TiSi₂(001)", "what_changes": "the ring", "about": "These values are gathered from the members' own records, and the series may have further members that aren't given here. A pair of members is compared in the methods that have both. The methods disagree on it if two put it in opposite orders, each by more than any stated margin, and it's otherwise too close to tell if one is within that margin. Signs are counted likewise. A percentage is null where the mean size is within the margin. Agreement between methods doesn't show that they're right.", "quantities": [{"quantity": "adsorption energy, in eV", "methods_and_checks": ["Plane-wave PAW DFT, with one adsorbate in a periodic slab's cell. A learned potential proposed the poses, r²SCAN+rVV10 relaxed the best, and the other functionals took its lowest structure, which they relaxed again on metals and left as it was elsewhere, so another form may be lower in them. Each value is for the lowest structure found in which the adsorbate stays whole, counted from the clean slab and the free adsorbate, and is negative for binding. A member that reacted in every start, or in effect in its lowest structure, is missing. Reactions weren't searched for and no barrier was calculated, so a member with no remark on a lower product may be only metastable too. Members can also differ in their cell, as each one's coverage shows, and unlike surfaces in their slab's thickness and in how fully they're ended."], "members": [{"member": "C6H6", "note": "0.6 per nm²; C partly bonded to the surface's Ti at 2.77 Å; counted from a metastable form of the clean slab; its class is unchecked against measurements", "r²SCAN+rVV10": -0.75, "rev-vdW-DF2": -0.7}, {"member": "pyridine", "note": "0.6 per nm²; N bonded to the surface's Ti at 2.29 Å; counted from a metastable form of the clean slab; its class is unchecked against measurements", "r²SCAN+rVV10": -1.53, "rev-vdW-DF2": -1.46, "optB88-vdW": -1.42}, {"member": "pyrrole", "note": "0.6 per nm²; N bonded to the surface's Ti at 2.24 Å; counted from a metastable form of the clean slab; its class is unchecked against measurements", "r²SCAN+rVV10": -1.33, "rev-vdW-DF2": -1.2, "optB88-vdW": -1.25}, {"member": "thiophene", "note": "0.6 per nm²; S bonded to the surface's Ti at 2.65 Å; counted from a metastable form of the clean slab; its class is unchecked against measurements", "r²SCAN+rVV10": -1.78, "rev-vdW-DF2": -1.74, "optB88-vdW": -1.73}, {"member": "benzotriazole", "note": "0.6 per nm²; N bonded to the surface's Ti at 2.16 Å; counted from a metastable form of the clean slab; its class is unchecked against measurements", "r²SCAN+rVV10": -2.34, "rev-vdW-DF2": -2.22, "optB88-vdW": -2.28}], "agreement": {"margin": 0.05, "all methods": {"on_each_member's_sign": {"agree": 5, "disagree": 0}, "on_each_pair's_order": {"agree": 10, "disagree": 0}}, "rev-vdW-DF2 against r²SCAN+rVV10": {"on_each_member's_sign": {"agree": 5, "disagree": 0}, "on_each_pair's_order": {"agree": 10, "disagree": 0}, "mean_difference": 0.082, "mean_absolute_difference_as_percent_of_the_mean_size": 5.3, "mean_absolute_difference_in_changes_between_members_as_percent_of_their_mean_size": 6.9}, "optB88-vdW against r²SCAN+rVV10": {"on_each_member's_sign": {"agree": 4, "disagree": 0}, "on_each_pair's_order": {"agree": 6, "disagree": 0}, "mean_difference": 0.075, "mean_absolute_difference_as_percent_of_the_mean_size": 4.3, "mean_absolute_difference_in_changes_between_members_as_percent_of_their_mean_size": 6.1}}}]}